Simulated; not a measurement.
{"subject": "Segregation of Si to the Σ7 (0001) twist boundary of Ru (hcp)", "series": ["Guests at the Σ7 (0001) twist boundary of Ru (hcp), in which the guest changes", "Si at the grain boundaries of Ru (hcp), in which the boundary changes", "Si at the Σ7 (0001) twist boundary of hcp metals, in which the host changes"], "method": "Plane-wave PAW r²SCAN, at a cutoff of 450 eV, with no spin–orbit coupling, zero-point energy or entropy. The periodic cell has 252 sites and one guest for every 1.33 nm² of the boundary, 12.4 Å from its images. Its size is fixed, and its second boundary, whose atoms are held, is 12.9 Å away. The learned potential PET-MAD proposed forms at the boundary from 55 starts. r²SCAN relaxed 7 of those forms, mostly the likeliest to be lowest. The perfect crystal, in a cell of 96 sites, was searched likewise. The starts had the guest both on sites and in holes, and an atom that it replaces goes to the perfect crystal. A guest beside a vacancy wasn't tried, and a large one may lie lower there. Relaxations ran to 0.015 eV/Å, looser than the program's default, on 4 k-points with a Gaussian smearing of 0.25 eV. Each energy is a single point on 20 k-points, at a smearing of 0.15 eV, with a search for lower electronic states, extrapolated to no smearing. In those the program solves a few k-points and interpolates to the rest, which isn't its default, and the search's trials take a coarser mesh. The other cells' meshes are about as dense. The other methods are such single points on r²SCAN's lowest structures, scaled to their own volume of Ru: PBEsol (360 eV, lengths × 0.9954) and RPBE (360 eV, lengths × 1.0116). Neighbours are an element's atoms up to 1.25 times as far as its nearest. A segregation energy is a form's energy less that of the guest's lowest form in the perfect crystal, so a negative one means that the boundary binds it. Whether the guest would dissolve or precipitate isn't tested.", "known_errors": "In our tests on 14 cases in metals, twice the area moved the lowest segregation energy by 0.04 eV on average (6% of the mean size, and at most 0.20 eV), and the change in the work of separation by 0.05 eV on average (5% of the mean size, and at most 0.39 eV). Harder searches on other potentials found a form over 0.05 eV lower, in the bulk or at the boundary, in none of 40 random cases, and on the faces in 1 of 40.", "lab_check": "This sort missed its lab check, of segregation energies in metals. Differences between guests' enthalpies in one metal were off by 0.43 eV, or 139% of their measured size. The median of three of our higher-energy boundaries stood for a polycrystal. Ours is the lowest site's energy at 0 K, while a measurement is made hot, and averages over many sites.", "clean_boundary": {"method": "r²SCAN", "crystal": "hcp", "sigma": 7, "disorientation_deg": 21.79, "energy_J_m2": 1.159, "excess_volume_A": 0.14, "work_of_separation_J_m2": 4.52, "roomiest_hole_radius_A": 1.98, "roomiest_hole_radius_in_the_bulk_A": 1.89, "repeat_in_coincidence_cells": 1, "found_by": "A search of 5,149 trials on interatomic potentials, ranked by the learned PET-MAD, varied the grains' slide, the boundary's number of atoms and its repeat, at the crystal's composition. r²SCAN relaxed the lowest candidates, and this is the lowest of those that ended soundly, or the simplest that ties with it. Another form lies within 3% of its energy."}, "in_the_perfect_crystal": [{"form": "in place of Ru", "r²SCAN": {"site_without_the_guest": {"neighbours": "12 Ru at a mean 2.67 Å", "Voronoi_volume_A3": 13.5}, "guest_to_neighbours_A": {"Ru": [2.64, 2.64, 2.64, 2.64, 2.64, 2.64, 2.71, 2.71, 2.71, 2.71, 2.71, 2.71]}, "guest_Voronoi_volume_A3": 13.5, "largest_move_of_the_host_A": 0.02, "guest_Bader_charge_e": 0.35}}], "at_the_boundary": [{"form": "in place of Ru, 1.2 Å from the plane (the roomiest site)", "such_places_per_nm2": 13.54, "r²SCAN": {"site_without_the_guest": {"neighbours": "10 Ru at a mean 2.65 Å", "Voronoi_volume_A3": 14.1}, "guest_to_neighbours_A": {"Ru": [2.41, 2.5, 2.52, 2.6, 2.63, 2.64, 2.74, 2.79, 2.8, 2.81]}, "guest_Voronoi_volume_A3": 13.9, "largest_move_of_the_host_A": 0.16, "guest_Bader_charge_e": 0.44, "segregation_energy_eV": -0.62}}, {"form": "in place of Ru, 1.2 Å from the plane", "such_places_per_nm2": 13.54, "r²SCAN": {"site_without_the_guest": {"neighbours": "12 Ru at a mean 2.71 Å", "Voronoi_volume_A3": 14.0}, "guest_to_neighbours_A": {"Ru": [2.5, 2.62, 2.63, 2.64, 2.64, 2.65, 2.66, 2.71, 2.73, 2.79, 2.83]}, "guest_Voronoi_volume_A3": 13.8, "largest_move_of_the_host_A": 0.11, "guest_Bader_charge_e": 0.35, "segregation_energy_eV": -0.54}}, {"form": "in place of Ru, 1.1 Å from the plane", "such_places_per_nm2": 4.51, "r²SCAN": {"site_without_the_guest": {"neighbours": "12 Ru at a mean 2.69 Å", "Voronoi_volume_A3": 13.8}, "guest_to_neighbours_A": {"Ru": [2.62, 2.62, 2.62, 2.68, 2.68, 2.68, 2.69, 2.69, 2.7, 2.76, 2.76, 2.76]}, "guest_Voronoi_volume_A3": 13.6, "largest_move_of_the_host_A": 0.05, "guest_Bader_charge_e": 0.3, "segregation_energy_eV": -0.37}}, {"form": "in place of Ru, 3.3 Å from the plane (the tightest site)", "such_places_per_nm2": 4.51, "r²SCAN": {"site_without_the_guest": {"neighbours": "12 Ru at a mean 2.66 Å", "Voronoi_volume_A3": 13.3}, "guest_to_neighbours_A": {"Ru": [2.6, 2.6, 2.6, 2.65, 2.65, 2.65, 2.69, 2.69, 2.69, 2.7, 2.7, 2.7]}, "guest_Voronoi_volume_A3": 13.3, "largest_move_of_the_host_A": 0.03, "guest_Bader_charge_e": 0.38, "segregation_energy_eV": -0.21}}, {"form": "in place of Ru, 3.3 Å from the plane", "such_places_per_nm2": 13.54, "r²SCAN": {"site_without_the_guest": {"neighbours": "12 Ru at a mean 2.66 Å", "Voronoi_volume_A3": 13.4}, "guest_to_neighbours_A": {"Ru": [2.54, 2.62, 2.63, 2.63, 2.66, 2.66, 2.67, 2.68, 2.69, 2.71, 2.71, 2.78]}, "guest_Voronoi_volume_A3": 13.4, "largest_move_of_the_host_A": 0.09, "guest_Bader_charge_e": 0.4, "segregation_energy_eV": 0.03}}, {"form": "in place of Ru, 3.2 Å from the plane", "such_places_per_nm2": 13.54, "r²SCAN": {"site_without_the_guest": {"neighbours": "12 Ru at a mean 2.67 Å", "Voronoi_volume_A3": 13.4}, "guest_to_neighbours_A": {"Ru": [2.56, 2.6, 2.61, 2.63, 2.64, 2.66, 2.66, 2.69, 2.72, 2.72, 2.73, 2.77]}, "guest_Voronoi_volume_A3": 13.4, "largest_move_of_the_host_A": 0.13, "guest_Bader_charge_e": 0.39, "segregation_energy_eV": 0.07}}], "lowest_form": {"segregation_energy_eV": {"r²SCAN": -0.62, "PBEsol": -0.64, "RPBE": -0.6}, "agreement": "The methods agree on the sign. In r²SCAN, PBEsol and RPBE the boundary binds the guest. They span 0.04 eV, or 6% of the largest."}, "cohesion": {"method": "The cell is parted at the weakest cut that was found for the clean boundary (others may be as weak) by 13 Å of vacuum, with a dipole correction, and relaxed. The change in the work of separation is the guest's energy on the faces less that in its lowest form at the boundary (Rice and Wang's measure), so a positive one strengthens it and a negative one embrittles it. This is ideal brittle parting, with no plasticity, and it matters only as far as the guest gathers there. r²SCAN relaxed 1 of the potential's forms on the faces.", "lab_check": "This sort passed its lab check, of the sign of a guest's effect on cohesion in metals. Most of those measurements are loose, and the size of the change is unchecked.", "with_the_guest_in_its_lowest_form_on_or_just_under_either_face": {"form": "in place of Ru, in the outermost plane of a face", "r²SCAN": {"site_without_the_guest": {"neighbours": "9 Ru at a mean 2.66 Å"}, "guest_to_neighbours_A": {"Ru": [2.58, 2.58, 2.58, 2.72, 2.72, 2.72, 2.72, 2.72, 2.72]}, "largest_move_of_the_host_A": 0.06, "guest_Bader_charge_e": 0.17, "change_in_work_function_eV": -0.03, "segregation_energy_eV": -1.18}, "change_in_work_of_separation_eV_per_guest": {"r²SCAN": -0.57, "PBEsol": -0.55, "RPBE": -0.47}, "at_this_coverage": {"r²SCAN": {"J_m2": -0.07, "percent_of_the_clean_work": -1.5}}, "agreement": "The methods agree on the sign. In r²SCAN, PBEsol and RPBE it lowers the work of separation of the boundary. They span 0.10 eV, or 18% of the largest."}, "with_the_guest_left_where_that_cut_finds_it": "the same form"}, "structure": {"about": "The lowest form at the boundary, relaxed in r²SCAN, in Å, from the guest outwards. The boundary is normal to z.", "cell": [[12.392, 0.0, 0.0], [-6.196, 10.732, 0.0], [0.0, 0.0, 25.844]], "atoms": "Si 0.00 0.00 0.00; Ru 0.80 0.03 2.27; Ru -1.05 1.08 -1.99; Ru -0.16 -1.50 -2.02; Ru -2.53 0.57 0.13; Ru 1.59 0.54 -2.03; Ru -1.68 -2.03 0.17; Ru 1.04 -2.54 0.13; Ru 1.92 2.02 0.09; Ru 2.76 -0.48 0.12; Ru -0.74 2.71 0.10; Ru -1.92 -0.46 2.43; Ru -1.12 2.03 2.43; Ru -0.20 -2.54 2.40; Ru -2.81 -0.97 -1.99; Ru 0.74 3.11 -1.99; Ru 2.48 -1.99 -2.04; Ru 1.58 2.69 2.44; Ru 2.51 -2.01 2.35; Ru 0.12 0.05 -4.12; Ru 3.38 0.57 2.41; Ru -1.94 -3.52 -2.01; Ru -3.70 1.58 -2.04; Ru -4.25 -1.55 0.08; Ru -0.73 -4.49 0.06; Ru 0.74 -4.03 -2.00; Ru -1.95 3.63 -2.00; Ru -0.74 0.54 4.49; Ru -3.44 3.11 0.10; Ru -3.71 1.58 2.35; Ru 4.25 0.05 -2.01; Ru 3.38 2.60 -2.00; Ru 3.68 -2.99 0.09; Ru 1.02 4.64 0.10; Ru -2.83 -3.00 2.41; Ru 1.01 -1.49 4.48; Ru 4.56 1.59 0.16; Ru -1.65 -2.00 -4.12; Ru -2.53 0.56 -4.14; Ru 1.02 -2.51 -4.14; Ru -0.75 2.61 -4.14; Ru 1.89 1.08 4.47; Ru 2.79 -0.47 -4.14; Ru 1.90 2.09 -4.15; Ru -0.18 4.63 2.41; Ru -1.64 -2.00 4.56; Ru -5.17 1.06 0.10; Ru -3.41 -4.03 0.10; Ru -4.62 -0.91 2.44; Ru 1.58 -4.50 2.45; Ru -1.63 5.14 0.16; Ru 1.93 -5.09 0.06; Ru 0.11 3.11 4.51; Ru 5.43 -0.90 0.06; Ru 3.66 4.12 0.10; Ru -2.84 4.16 2.41; Ru -3.40 0.05 4.51; Ru -1.10 -5.11 2.43; Ru -2.54 2.61 4.51; Ru 4.28 3.11 2.41; Ru -5.46 -0.47 -1.99; Ru 5.10 -1.54 2.44; Ru 3.66 -0.97 4.51; Ru 3.38 -4.55 -2.01; Ru 0.11 -4.04 4.50; Ru 5.13 -2.49 -2.00; Ru 2.49 5.16 -2.05; Ru -4.29 -1.49 -4.13; Ru 2.49 5.16 2.34; Ru -3.41 3.11 -4.12; Ru -0.76 -4.55 -4.14; Ru 3.66 -3.02 -4.12; Ru 1.01 4.64 -4.12; Ru 4.55 1.58 -4.11; Ru 4.27 -4.05 2.41; Ru 2.79 -3.52 4.51; Ru 2.79 3.63 4.50; Ru -1.06 1.08 -6.28; Ru -0.17 -1.49 -6.29; Ru -4.60 4.12 -2.00; Ru 1.60 0.55 -6.28; Ru 4.55 1.58 4.55; Ru 0.72 0.05 6.63; Ru -4.29 -2.49 4.51; Ru -5.18 1.07 -4.13; Ru -3.41 -4.05 -4.13; Ru -1.64 5.15 -4.11; Ru 1.90 -5.07 -4.14; Ru -2.54 -4.55 4.51; Ru -6.37 1.05 2.41; Ru 3.67 4.13 -4.13; Ru 5.44 -0.97 -4.14; Ru -1.94 -0.46 6.63; Ru -5.41 3.61 2.44; Ru -2.82 -0.98 -6.28; Ru -6.36 2.08 -2.00; Ru 0.72 3.11 -6.27; Ru -1.06 2.08 6.64; Ru 2.49 -2.00 -6.30; Ru -1.64 5.16 4.55; Ru -0.17 -2.50 6.63; Ru -6.14 3.61 0.07; Ru -5.19 2.08 4.51; Ru 6.25 -3.54 0.07; Ru 1.60 2.60 6.64; Ru 2.48 -2.00 6.61; Ru 3.37 0.56 6.63; Ru -1.94 -3.53 -6.29; Ru -3.71 1.58 -6.30; Ru 0.73 -4.04 -6.28; Ru -1.94 3.63 -6.29; Ru 4.26 0.05 -6.29; Ru 3.38 2.60 -6.29; Ru 5.45 -3.04 4.51; Ru -3.71 1.58 6.61; Ru 6.30 -0.46 4.51; Ru -4.29 4.66 4.51; Ru -2.82 -3.02 6.63; Ru -0.17 4.65 6.63; Ru 6.03 -5.07 -2.00; Ru -4.60 -0.97 6.64; Ru -6.08 3.62 -4.14; Ru 6.98 -3.54 2.44; Ru 1.60 -4.55 6.64; Ru -2.82 4.13 6.63; Ru 6.32 -3.53 -4.14; Ru -5.47 -0.46 -6.27; Ru 0.11 0.05 -8.40; Ru -1.06 -5.07 6.64; Ru 3.38 -4.55 -6.29; Ru 4.26 3.11 6.63; Ru 5.14 -2.50 -6.27; Ru 2.49 5.16 -6.30; Ru 5.14 -1.49 6.64; Ru 7.79 -3.04 -2.00; Ru 2.49 5.16 6.61; Ru -1.65 -2.00 -8.37; Ru -2.54 0.55 -8.41; Ru -4.60 4.13 -6.28; Ru -0.75 0.55 8.78; Ru 1.01 -2.50 -8.42; Ru -0.75 2.62 -8.42; Ru 4.25 -4.04 6.63; Ru -7.26 4.66 -2.00; Ru 1.91 2.08 -8.42; Ru 2.79 -0.47 -8.42; Ru 1.01 -1.49 8.79; Ru 1.90 1.07 8.78; Ru -1.64 -2.00 8.80; Ru -6.36 2.09 -6.29; Ru -6.94 4.12 4.51; Ru -6.37 1.07 6.63; Ru 0.12 3.11 8.78; Ru -5.47 3.62 6.65; Ru -3.41 0.05 8.79; Ru -2.53 2.60 8.79; Ru -4.29 -1.50 -8.41; Ru 3.66 -0.97 8.79; Ru -0.75 -4.54 -8.42; Ru -3.41 3.11 -8.41; Ru 3.66 -3.02 -8.41; Ru 4.55 1.58 -8.37; Ru 0.12 -4.04 8.78; Ru 1.01 4.65 -8.41; Ru 2.78 -3.53 8.79; Ru 7.21 -5.07 4.51; Ru 2.78 3.62 8.79; Ru -3.41 -4.05 -8.41; Ru -5.18 1.08 -8.41; Ru -1.64 5.16 -8.37; Ru 1.91 -5.08 -8.41; Ru 4.55 1.58 8.81; Ru 3.66 4.13 -8.41; Ru 5.45 -0.96 -8.41; Ru 6.03 -5.07 -6.29; Ru -4.30 -2.50 8.78; Ru -2.53 -4.55 8.79; Ru 6.92 -3.53 6.64; Ru -1.64 5.16 8.81; Ru -5.18 2.09 8.79; Ru 7.80 -3.03 -6.28; Ru -1.10 1.12 -10.48; Ru 1.58 0.49 -10.48; Ru -0.18 -1.47 -10.52; Ru -7.25 4.65 -6.28; Ru 5.44 -3.02 8.78; Ru 6.32 -0.46 8.78; Ru -4.30 4.65 8.78; Ru -2.83 -0.99 -10.52; Ru 0.74 0.05 10.92; Ru 0.79 3.13 -10.48; Ru -6.09 3.62 -8.41; Ru 2.49 -2.00 -10.58; Ru 6.30 -3.53 -8.41; Ru -1.95 -0.47 10.92; Ru -1.06 2.07 10.92; Ru -0.17 -2.50 10.92; Ru -1.92 -3.53 -10.52; Ru 0.79 -4.03 -10.48; Ru -1.92 3.63 -10.52; Ru -3.71 1.58 -10.58; Ru 2.49 -2.00 10.87; Ru 3.36 2.59 -10.52; Ru 1.59 2.62 10.92; Ru 4.27 0.05 -10.52; Ru 3.38 0.55 10.92; Ru -3.71 1.58 10.88; Ru -2.82 -3.02 10.92; Ru -5.41 -0.45 -10.48; Ru -0.17 4.65 10.92; Ru -4.60 -0.96 10.92; Ru 5.10 -2.46 -10.48; Ru 1.59 -4.54 10.92; Ru -6.95 4.13 8.78; Ru 3.36 -4.57 -10.52; Ru -2.82 4.13 10.92; Ru 2.49 5.16 -10.58; Ru -1.06 -5.08 10.92; Ru 4.25 3.11 10.92; Ru 5.13 -1.50 10.92; Ru -4.62 4.07 -10.48; Ru 2.49 5.16 10.88; Ru 4.25 -4.05 10.92; Ru 7.21 -5.07 8.79; Ru -6.37 2.10 -10.52; Ru -6.37 1.08 10.92; Ru -5.46 3.62 10.92; Ru -0.74 0.49 -12.86; Ru 1.02 -1.47 -12.83; Ru -1.64 -2.00 -12.76; Ru 1.94 1.12 -12.86; Ru 6.02 -5.05 -10.52; Ru 0.06 3.13 -12.86; Ru -3.43 0.05 -12.83; Ru -2.52 2.59 -12.83; Ru 3.67 -0.99 -12.83; Ru 6.93 -3.53 10.92; Ru 7.78 -3.09 -10.48; Ru 0.06 -4.03 -12.86; Ru 2.76 -3.53 -12.83; Ru -7.30 4.70 -10.48; Ru 2.76 3.63 -12.83; Ru 4.55 1.58 -12.76; Ru -4.25 -2.46 -12.86; Ru -2.52 -4.57 -12.83; Ru -1.64 5.16 -12.76; Ru -5.17 2.10 -12.83; Ru 6.25 -0.45 -12.86; Ru 5.46 -3.09 -12.86; Ru -4.25 4.70 -12.86; Ru -6.93 4.07 -12.86; Ru 7.22 -5.05 -12.83"}, "run_times": ["relaxations with the learned potential PET-MAD, which propose the guest's sites, 3 runs (96 to 252 atoms): 144 to 466 s each on 16 vCPUs (AMD EPYC, Intel Xeon).", "r²SCAN relaxation, 3 runs (96 to 97 atoms): 79 to 281 s each on 8 vCPUs (AMD EPYC).", "r²SCAN single point, with a search for lower electronic states, in the DFT code, 2 runs (96 atoms): 659 to 755 s each on 8 vCPUs (AMD EPYC).", "PBEsol stresses of the perfect crystal, for its lattice, in the DFT code (2 atoms): 13 s on 16 vCPUs (AMD EPYC).", "PBEsol single point, with a search for lower electronic states, in the DFT code, 2 runs (96 atoms): 295 to 334 s each on 8 vCPUs (AMD EPYC).", "RPBE stresses of the perfect crystal, for its lattice, in the DFT code (2 atoms): 13 s on 16 vCPUs (AMD EPYC).", "RPBE single point, with a search for lower electronic states, in the DFT code, 2 runs (96 atoms): 255 to 441 s each on 8 vCPUs (AMD EPYC).", "r²SCAN relaxation, 10 runs (252 to 253 atoms): 364 to 1,251 s each on 16 vCPUs (AMD EPYC, Intel Xeon).", "r²SCAN single point, with a search for lower electronic states, in the DFT code (252 atoms): 1,792 s on 32 vCPUs (AMD EPYC).", "r²SCAN single point, with a search for lower electronic states, in the DFT code, 7 runs (252 atoms): 84 to 154 s each on one H100.", "PBEsol single point, with a search for lower electronic states, in the DFT code, 2 runs (252 atoms): 42 to 60 s each on one H100.", "PBEsol single point, with a search for lower electronic states, in the DFT code, 2 runs (252 atoms): 43 to 59 s each on one H200.", "RPBE single point, with a search for lower electronic states, in the DFT code, 2 runs (252 atoms): 46 to 61 s each on one H100.", "RPBE single point, with a search for lower electronic states, in the DFT code, 2 runs (252 atoms): 46 to 59 s each on one H200.", "r²SCAN relaxation (252 atoms): 26 s on one H200.", "r²SCAN relaxation, 2 runs (252 atoms): 25 to 31 s each on one H100.", "r²SCAN single point, with a search for lower electronic states, in the DFT code (252 atoms): 132 s on one H200."]}